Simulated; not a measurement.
{"formula": "Ag3Rh(PO4)2", "space_group": "C2/m", "property": "orbital make-up of the electronic states", "method": {"name": "r²SCAN, with Löwdin's projections of the states", "program": "our DFT code", "known_error": "In our tests on 61 crystals, our DFT code and VASP agreed within 0.05 eV on a centre and 1 point on a share nine times in ten, but another choice of orbitals often changes a share by 10 to 60% of itself, and typically moves a centre by 0.1 eV, or by 0.3 for an early metal's d and 0.7 for a metal's p."}, "notes": ["Our DFT code projects the states on free atoms' orbitals, made orthogonal by Löwdin's method, and our own script averages over energy, so counts and shares are approximate.", "A shell's centre is the mean energy of the middle 80% of its filled states, over all its element's atoms, and its marks are the means around their 10% and 90% points. Its count includes its share of the bonds, so a formally empty shell has one too.", "What a shell has below the lowest energy that is counted, as in the 2s bands of N, O and F, is left out, so its count can be short.", "Energies are from the valence-band top, and states are counted down to −12 eV. A shell may have gaps between its marks, so its centre is a mean and needn't be a level. Weight in a distant band can pull a mark far out, and the centre too.", "The shares of the highest filled and the lowest empty state are means over any states that are degenerate with them. Those within 0.3 eV can differ, since a flatter band nearby can outweigh that state.", "The rest of the states lies in shells that aren't named, such as most elements' outer s, or in no orbital, as between the atoms. At the lowest empty state it is so large that the named shells are a poor description. Most metals' empty p shells aren't projected on, so their neighbours' counts and shares take in part of that weight.", "The remaining notes are on the crystal's structure and ground state.", "r²SCAN puts Cu's and Ag's filled d levels too high, so such a compound's gap is typically 0.8 to 1.5 eV too narrow, and can close."], "values": {"filled_shells": {"Ag 4d": {"electrons_per_atom": 9.9, "centre_eV": -2.26, "lower_mark_eV": -4.0, "upper_mark_eV": -1.3}, "Rh 4d": {"electrons_per_atom": 7.3, "centre_eV": -2.26, "lower_mark_eV": -6.9, "upper_mark_eV": -0.3}, "P 3p": {"electrons_per_atom": 1.1, "centre_eV": -6.78, "lower_mark_eV": -7.8, "upper_mark_eV": -3.2}, "O 2p": {"electrons_per_atom": 5.0, "centre_eV": -4.61, "lower_mark_eV": -8.0, "upper_mark_eV": -1.4}}, "shares_within_0.3_eV_of_the_valence_band_top_percent": {"Rh 4d": 49, "O 2p": 41, "Ag 4d": 8, "the rest": 2}, "shares_within_0.3_eV_of_the_conduction_band_bottom_percent": {"Rh 4d": 49, "O 2p": 17, "P 3p": 3, "Ag 4d": 2, "the rest": 28}, "shares_of_the_highest_filled_state_percent": {"Rh 4d": 48, "O 2p": 45, "Ag 4d": 6, "the rest": 2}, "shares_of_the_lowest_empty_state_percent": {"O 2p": 7, "Ag 4d": 7, "Rh 4d": 3, "P 3p": 1, "the rest": 82}}, "structure": {"cell": {"a": 8.481, "b": 5.378, "c": 7.307, "beta": 93.42}, "sites": [["Ag", "2a", 0, 0, 0], ["Ag", "4i", 0.3262, 0, 0.826], ["Rh", "2c", 0, 0, 0.5], ["P", "4i", 0.3409, 0, 0.3074], ["O", "4i", 0.238, 0, 0.4714], ["O", "4i", 0.2447, 0, 0.1229], ["O", "8j", 0.0481, 0.2673, 0.6936]], "relaxed_in": "r²SCAN", "starting_structure": "a guess, made by putting other elements into another crystal's structure, and relaxing or resizing it with learned potentials"}, "ground_state": {"method": "r²SCAN", "program": "our DFT code", "energy_above_hull_meV_per_atom": 2, "magnetic_order": "none"}, "run_times": {"this_property": ["Our DFT code, r²SCAN single point with density of states (14 atoms, 144 k-points, 1,152-point k-mesh for the density of states): 22 s on 16 vCPUs (AMD EPYC)."]}}